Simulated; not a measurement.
{"property": "local vibrational modes of a defect", "host": "cubic BN", "formula": "BN", "defect": "C on a site of N paired with Mg on a site of B", "symbol": "C_N–Mg_B", "charge": "0", "space_group_of_the_host": "F-43m", "series": ["Local modes of C on a site of N paired with another defect, in cubic BN", "Local modes of C_N–Mg_B in cubic BN, by charge", "Local modes of C_N–Mg_B(0) across hosts"], "method": "Every value is calculated by DFT, and not measured, in the plane-wave PAW program VASP 6.6.1, and is in the meta-GGA r²SCAN unless it's under another method's name. The cell has 96 sites, on the lattice of r²SCAN in our DFT code, with one mean-value k-point, a cutoff of 500 eV and the PAW files B_GW, C_GW_new, Mg and N_GW_new. Each run began with a rough one in PBEsol. The form and spin that it starts from were the lowest at this charge in HSE06, in a search of many sites, shapes and spins in our DFT code, on an earlier build, in which this charge is stable for some Fermi levels. That leaves out states whose carrier spreads into the host's bands. Such a search misses a lower form in about 4% of cases. r²SCAN relaxed that start, and moved the light atom (C#1) by ±0.02 Å along three axes. The other force constants began as the perfect supercell's in r²SCAN, with guessed springs for new bonds. Those that a local mode needs were then calculated, by further moves along it, until at least 95% of it lay along calculated moves. That analysis is by our own code. To compare methods, the screened hybrid HSE06 and the GGAs PBEsol and RPBE were each set to relax the defect in that cell, and to move one light atom there along its stiffest axis. All keep that one lattice. Each method's own would change its values. There is no dispersion term, spin–orbit coupling, temperature or zero-point expansion of the lattice.", "lab_check": "For modes of heavier atoms, r²SCAN passed a check against 45 measured lines in semiconductors, with none in an oxide. It found no mode for one. Its harmonic values of the rest were 2.0% off on average and 9% at worst, and its changes between defects in one host were 8% off, with the right sign in 269 of the 270 that were over 3%. HSE06 was about 2% off, and PBEsol and RPBE 3 to 4% too low. Over both H and heavier atoms, 45 isotope shifts were 4.6% off. Most of the measured lines were read in abstracts, reviews and tables, and no mode in a gap of the host's bands was among them.", "known_error": "In 95 defects in oxides, nitrides and other crystals with wide gaps, a cell of about twice this size changed local modes by 0.5% on average and 2.6% at most, but for one that relaxed otherwise. A 2×2×2 k-mesh changed those of about 120 defects by 0.2% on average and 3% at most. Harder PAW files at 950 eV changed 115 defects' modes by 0.5% on average and 7% at most. Moving every atom changed three defects' by at most 0.2%. A mode near a band's edge can count as local in one cell and not in another, and one can be missed if it's weakly localised, above all in a gap, or if it lies mostly on a displaced neighbour. Under 1,000 cm⁻¹ HSE06's values, which come from its forces, are now and then rough. ", "definitions": "A local mode here lies outside the perfect crystal's phonon bands (over 1% above their top, or in a gap and 2.5% clear of them), and has at least 30% of its kinetic energy on the light atoms and their neighbours. The defect's other atoms may have modes of their own, which are given apart, and only where they were calculated and lie over 2% above the bands. The point group is that of the atoms within about 3 Å of the defect, to 0.05 Å. Modes that it makes degenerate are given as one, at their mean, since the cell's shape and its k-points can split them, and can lower the point group too. Wavenumbers are harmonic unless they're called anharmonic, and are for each element's commonest isotope. Whether a mode shows in infrared absorption or Raman scattering isn't calculated. A light atom's force constants and own wavenumbers are with every other atom held, along its three principal axes, and aren't lines of a spectrum. Its quartiles are those of the wavenumbers among which its kinetic energy along that axis is shared once all atoms move. Inside the host's bands these are rough, since they rest mostly on the perfect crystal's force constants, and are no sharp lines. A small v is a vacancy.", "structure_in_r²SCAN": {"shape": "One C lies 0.45 Å from a 4-fold site of N, with 3 B at 1.54 to 1.55 Å and 1 Mg at 1.91 Å. One Mg lies on a 4-fold site of B, with 3 N at 1.83 Å and 1 C at 1.91 Å. Those two atoms are 1.91 Å apart.", "point_group": "C3v", "atoms_Å": {"C#1": "0.000 0.000 0.000", "B#2": "-1.201 0.683 0.682", "B#3": "0.668 -1.219 0.673", "B#4": "0.681 0.684 -1.214", "Mg#5": "-1.097 -1.100 -1.107"}, "largest_force_left_eV/Å": 0.009}, "electrons_in_r²SCAN": {"net_spin_μB": 0, "least_gap_within_one_spin_at_the_k_point_eV": 1.01, "energies_of_other_net_spins_above_it_unrelaxed_eV": {"2 μB": 0.9}}, "top_of_the_host's_phonon_bands_in_r²SCAN": "1312 cm⁻¹, from the force constants of a perfect cell of 216 sites. Those lack the long-range field of the longest longitudinal optical waves, which may lie higher, or in a gap. Without that field a gap among the optical bands can also close, and a mode in it then isn't listed.", "local_modes": "In r²SCAN none was found about C#1, whose motion is shared among the host's own modes, or only weakly localised.", "light_atoms_in_r²SCAN": [{"atom": "C#1", "neighbours_Å": {"B#2": 1.541, "B#3": 1.544, "B#4": 1.551, "Mg#5": 1.908}, "principal_axes": [{"axis": "-0.67 0.64 0.38", "force_constant_eV/Å²": 38.8, "own_wavenumber_cm⁻¹": 938, "quartiles_cm⁻¹": [590, 910, 1200]}, {"axis": "0.17 0.63 -0.76", "force_constant_eV/Å²": 37.3, "own_wavenumber_cm⁻¹": 919, "quartiles_cm⁻¹": [520, 900, 1180]}, {"axis": "0.73 0.44 0.53", "force_constant_eV/Å²": 34.8, "own_wavenumber_cm⁻¹": 888, "quartiles_cm⁻¹": [870, 940, 990]}]}], "own_wavenumber_of_C#1_along_its_stiffest_axis": {"by_method_cm⁻¹": {"r²SCAN": 938, "HSE06": 926, "PBEsol": 930, "RPBE": 938}, "methods'_range_as_%_of_their_mean": 1.3}, "bonds_by_method_Å": {"mean from C#1 to B#2, B#3 and B#4": {"r²SCAN": 1.545, "HSE06": 1.553, "PBEsol": 1.547, "RPBE": 1.545}}, "host_crystal": {"primitive_cell_Å": ["1.8049 -1.8049 0.0000", "-1.8049 0.0000 -1.8049", "1.8049 1.8049 0.0000"], "supercell_matrices": {"96 sites": [[2, -2, 0], [4, 3, 3], [-2, 1, 3]]}}, "run_times": ["r²SCAN relaxation, force constants and local modes, in VASP, in the small cell (96 atoms): 592 s on 16 vCPUs (Intel Xeon).", "HSE06 relaxation and displacements, in VASP, in the small cell (96 atoms): 738 s on 16 vCPUs (AMD EPYC).", "PBEsol relaxation and displacements, in VASP, in the small cell (96 atoms): 119 s on 16 vCPUs (AMD EPYC).", "RPBE relaxation and displacements, in VASP, in the small cell (96 atoms): 108 s on 16 vCPUs (Intel Xeon).", "r²SCAN single point at another spin, in VASP, in the small cell (96 atoms): 101 s on 16 vCPUs (Intel Xeon)."]}